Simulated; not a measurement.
{"material": "Fm-3m Al(100) on Fm-3m PbSe(100)", "family": "metals on semiconductors and insulators", "design": {"substrate": "PbSe", "film": "Al", "fit": 1}, "method": "One abrupt interface between two stoichiometric slabs in vacuum, at 0 K, with the film strained to the substrate. Indices are on the axes of each space group's standard setting. Each crystal was relaxed beforehand in r²SCAN+rVV10 in VASP. The learned potential PET-MAD ranked its faces and endings, and with D3 chose the arrangement, and but for magnetic metals and some other magnets set the film's thinning and inner displacements and each slab's far face, which DFT holds as they are. r²SCAN+rVV10 in our DFT code (PAW, 480 eV, dipole correction) relaxed up to 6 Å on each side of the interface, and the same atoms of each slab alone, for up to three pairs of endings. The values are those of the pair with the highest work of separation less the cost of its two cuts, which is the potential's less what the bare slabs gain in DFT. Band edges are those of the unstrained bulk crystals in HSE06, plus any spin–orbit shift, lined up by the atoms' potentials in each slab's middle, and followed to the interface along any field there. The spin–orbit shifts of PbSe are HSE06's own, on that build. They're how far the whole zone's edges move, against the mean potential, when the coupling is turned on.", "check_against_measurements": {"summary": "The barriers were compared with published measurements on 249 pairs, whatever face was measured and with a pair's two barriers related by its measured gap, and were 0.45 eV off for electrons and 0.53 for holes (root mean square), with the largest misses on wide gaps. Their differences between two substrates under one metal beat predicting none, though for electrons only narrowly without the gaps of over 5 eV, but those between two metals on one substrate didn't: they were 0.44 eV off against 0.38, though 70% of those measured at 0.2 eV or more had the right sign. The works were compared with those of 62 pairs, mostly from liquid drops on ceramics or glass and then raised by 28% (the median by which the solid metals' calculated surface energies exceed their liquids' measured surface tensions), and were 0.76 J/m² too high on average, most of all on nitrides, SiC and diamond, and their differences were worse than predicting none (1.04 against 0.54 J/m²). The dipole is unchecked. Where two metals' barriers were calculated to differ by 0.65 eV or more, the measured difference was typically a third of that, so a ranking of metals is the calculation's, and may not hold in real contacts. The 25 electron barriers that were calculated at 0.6 eV or less, with 1.5 eV or more for holes, were 0.5 eV too low on average. About a fifth of the library was added after this comparison: most of its magnets, ordered alloys and semimetals, every crystal of over 24 atoms, and those with Pr, Nd or a noble gas. Eleven electron barriers with those metals, seven of them Cr's, were then 0.77 eV off, or 0.43 without Cr on BN, which was 2.2 eV too low. Three more were stopped unfinished.", "properties": {"electron barrier": {"bar": "missed, with an error in a change of substrate of 0.63 eV, against a bar of 0.40 and 1.31 for predicting no change", "least_change_taken_as_resolved": "0.65 eV"}, "hole barrier": {"bar": "missed, with an error in a change of substrate of 0.80 eV, against a bar of 0.40 and 1.71 for predicting no change", "least_change_taken_as_resolved": "0.8 eV"}}, "failed": {"a barrier's change between two metals on one substrate": "an error of 0.44 eV, against a bar of 0.40 and 0.38 for predicting no change", "work of separation": "an error in a change of 1.04 J/m², against a bar of 0.45 and 0.54 for predicting no change"}}, "known_limit": "Against measurements of liquid metals on crystals with a gap, this method's works of separation did worse than predicting no change. They are those of ideal, clean faces, and can be many times the measured ones, above all on diamond, SiC and nitrides. Our DFT code often warns that a k-mesh, which is shifted off Γ, lacks the crystal's symmetry. For 107 bulk crystals with that warning, the HSE06 gaps were within 0.1 eV of VASP's. Its effect on the slabs is untested.", "warnings": ["Nothing tests how far the two crystals would react in time, or whether this interface could be grown. Other faces, endings or oxygen contents can give very different values."], "caution": "Some of these results are doubtful; see the notes after them.", "substrate": {"formula": "PbSe", "space_group": "Fm-3m", "lattice_lengths_A": [6.145, 6.145, 6.145], "face": "(100)", "cells_in_the_ending": 1, "outer_planes_before_relaxing": "PbSe, PbSe at 3.1 Å", "on_the_relaxed_bare_face": "each element's outermost atom lies at a depth of 0.0 Å for Se and 0.1 Å for Pb", "hse06_gap_eV": 0.15, "r2scan_rvv10_gap_without_spin_orbit_coupling_eV": 0.57, "spin_orbit_coupling_included": true, "bare_ionisation_energy_eV": 4.51, "bare_electron_affinity_eV": 4.36}, "film": {"formula": "Al", "space_group": "Fm-3m", "lattice_lengths_A": [3.978, 3.978, 3.978], "face": "(100)", "cells_in_the_ending": 1, "outer_planes_before_relaxing": "Al, Al at 2.0 Å", "note": "The lattice lengths are the unstrained crystal's, and the bare levels the strained film's.", "bare_work_function_eV": 4.22}, "fit": "5 cells of Al(100) on 2 of PbSe(100), with [031] along [001], in 37.8 Å² and 62 atoms; the film is strained by −2.3% and −2.3% in the plane and +2.7% along its normal", "values": {"electron_barrier_eV": null, "hole_barrier_eV": null, "work_of_separation_J_per_m2": 0.69, "shortest_distance_across_A": 2.72, "interface_dipole_eV": null}, "standard_errors": {"electron_barrier_eV": null, "hole_barrier_eV": null, "interface_dipole_eV": null}, "definitions": {"electron_barrier_eV": "The substrate's conduction edge less the Fermi level.", "hole_barrier_eV": "The Fermi level less the substrate's valence edge.", "work_of_separation_J_per_m2": "The energy to part the interface into two relaxed slabs, with the film still strained.", "shortest_distance_across_A": "The shortest distance between an atom of the substrate and one of the film.", "interface_dipole_eV": "How far joining raises the film's levels against the substrate's, from where a common vacuum level puts them.", "standard_errors": "Rough allowances for tied endings, a field in a slab, charge in r²SCAN's bands or a semimetal's gap on the k-mesh. They aren't statistical, and leave out the method's own error."}, "search": ["the learned potential PET-MAD, with D3's dispersion, relaxed 32 placings, and has a work of separation of 0.77 J/m² for this one", "PbSe ends, before relaxing and in one cell of its face, in PbSe, PbSe at 3.1 Å"], "other_endings": [], "bonding": "shortest distance across 2.72 Å (Al–Se, the film's atom first); contacts within 1.17 times their covalent radii and 0.7 Å of both atoms' shortest: Al–Se 5.3 per nm² at 2.72–2.73 Å, Al–Pb 5.3 per nm² at 3.03–3.05 Å", "structure": {"cell_A": [[4.345, 4.345, 0.0], [-4.345, 4.345, 0.0], [0.0, 0.0, 48.0]], "symbols": "Pb Se Pb Se Pb Se Pb Se Pb Se Pb Se Pb Se Pb Se Pb Se Pb Se Pb Se Pb Se Pb Se Pb Se Pb Se Pb Se Al Al Al Al Al Al Al Al Al Al Al Al Al Al Al Al Al Al Al Al Al Al Al Al Al Al Al Al Al Al", "substrate_atoms": 32, "positions_from_the_learned_potential_A": [[2.17, 2.17, 6.74], [-0.0, 8.68, 6.72], [4.34, 4.34, 9.62], [2.17, 2.17, 9.63], [2.17, 2.17, 12.83], [0.0, 0.0, 12.83], [0.0, 0.0, 15.9], [2.17, 2.17, 15.9], [2.17, 2.17, 18.98], [0.0, 0.0, 18.98], [0.0, 0.0, 22.05], [2.17, 2.17, 22.05], [-2.11, 6.48, 25.13], [-0.0, 8.67, 25.09], [-0.03, 0.07, 28.25], [-2.04, 6.38, 28.2], [2.17, 6.52, 6.74], [-0.0, 4.34, 6.72], [-0.0, 4.34, 9.62], [2.17, 6.51, 9.63], [-2.17, 2.17, 12.83], [0.0, 4.35, 12.83], [0.0, 4.35, 15.9], [-2.17, 2.17, 15.9], [-2.17, 2.17, 18.98], [0.0, 4.35, 18.98], [0.0, 4.35, 22.05], [-2.17, 2.17, 22.05], [-2.19, 2.2, 25.12], [0.01, 4.34, 25.09], [0.08, 4.25, 28.27], [-2.26, 2.28, 28.2], [-0.77, 3.91, 41.28], [-1.64, 5.65, 39.21], [-0.77, 3.91, 37.16], [-1.63, 5.66, 35.11], [-0.8, 3.93, 33.06], [-1.68, 5.65, 30.82], [1.84, 3.04, 41.28], [0.97, 4.78, 39.21], [1.84, 3.04, 37.16], [0.96, 4.77, 35.11], [1.85, 3.02, 33.07], [0.94, 4.78, 31.13], [2.71, 5.65, 41.28], [-2.51, 3.04, 39.21], [2.71, 5.65, 37.16], [-2.52, 3.04, 35.11], [2.69, 5.68, 33.07], [-2.48, 3.03, 30.79], [-3.38, 4.78, 41.28], [0.1, 2.17, 39.21], [-3.38, 4.78, 37.16], [0.1, 2.17, 35.1], [-3.36, 4.77, 33.06], [0.09, 2.18, 31.12], [0.1, 6.52, 41.28], [3.57, 3.91, 39.21], [0.1, 6.52, 37.16], [3.58, 3.93, 35.11], [0.1, 6.52, 33.04], [3.59, 3.92, 31.12]], "relaxed_positions_A": [[2.17, 2.17, 6.74], [-0.0, 8.68, 6.72], [4.34, 4.34, 9.62], [2.17, 2.17, 9.63], [2.17, 2.17, 12.83], [0.0, 0.0, 12.83], [0.0, 0.0, 15.9], [2.17, 2.17, 15.9], [2.17, 2.17, 18.98], [0.0, 0.0, 18.98], [0.0, 0.0, 22.05], [2.17, 2.17, 22.05], [-2.13, 6.48, 25.1], [-0.0, 8.68, 25.08], [-0.05, 0.04, 28.21], [-2.08, 6.37, 28.24], [2.17, 6.52, 6.74], [-0.0, 4.34, 6.72], [-0.0, 4.34, 9.62], [2.17, 6.51, 9.63], [-2.17, 2.17, 12.83], [0.0, 4.35, 12.83], [0.0, 4.35, 15.9], [-2.17, 2.17, 15.9], [-2.17, 2.17, 18.98], [0.0, 4.35, 18.98], [0.0, 4.35, 22.05], [-2.17, 2.17, 22.05], [-2.18, 2.21, 25.1], [0.03, 4.35, 25.09], [0.12, 4.28, 28.21], [-2.2, 2.3, 28.25], [-0.78, 3.91, 41.3], [-1.65, 5.65, 39.23], [-0.78, 3.91, 37.18], [-1.64, 5.65, 35.14], [-0.8, 3.92, 33.09], [-1.68, 5.68, 30.86], [1.83, 3.04, 41.3], [0.96, 4.78, 39.23], [1.83, 3.04, 37.18], [0.95, 4.77, 35.13], [1.84, 3.03, 33.11], [0.93, 4.75, 31.12], [2.7, 5.65, 41.3], [-2.52, 3.04, 39.23], [2.7, 5.65, 37.18], [-2.53, 3.04, 35.14], [2.68, 5.67, 33.1], [-2.5, 3.0, 30.85], [-3.39, 4.78, 41.3], [0.09, 2.17, 39.23], [-3.39, 4.78, 37.18], [0.09, 2.17, 35.13], [-3.37, 4.77, 33.09], [0.09, 2.17, 31.16], [0.09, 6.52, 41.3], [3.56, 3.91, 39.23], [0.09, 6.52, 37.18], [3.57, 3.92, 35.14], [0.09, 6.52, 33.05], [3.59, 3.94, 31.12]], "largest_force_eV_per_A": 0.06}, "notes_on_the_results": {"warnings": ["Spin–orbit coupling may close or invert PbSe's gap, so its edges may be out by a few tenths of an eV.", "The comparison with measurements had no search of the whole zone, and took every spin–orbit shift from r²SCAN, so it doesn't test how the edges of PbSe are found here."], "why_null": "Values of electron_barrier_eV, hole_barrier_eV and interface_dipole_eV that aren't known to be sound are left out."}, "run_times": ["structure search with the learned potential PET-MAD and D3 (62 atoms): 54 s on 16 vCPUs (Intel Xeon).", "r²SCAN+rVV10 potentials and edges of a bulk crystal in our DFT code (2 atoms): 4 s on 16 vCPUs (AMD EPYC).", "HSE06 band edges of a bulk crystal in our DFT code (2 atoms): 6 s on 16 vCPUs (AMD EPYC).", "r²SCAN+rVV10 relaxation of a slab in our DFT code, 3 runs (30 to 62 atoms): 59 to 283 s each on 16 vCPUs (Intel Xeon).", "r²SCAN+rVV10 single point of a slab in our DFT code, 3 runs (30 to 62 atoms): 20 to 249 s each on 16 vCPUs (AMD EPYC, Intel Xeon).", "HSE06 band edges of PbSe, at listed points and over the zone, in our DFT code (2 atoms): 9 s on 16 vCPUs (Intel Xeon).", "HSE06 band edges of PbSe over the zone, without and with spin–orbit coupling, each started from r²SCAN, in our DFT code (2 atoms): 41 s on 16 vCPUs (Intel Xeon)."]}